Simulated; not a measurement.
{"film": "amorphous In–Ti oxide (In:Ti = 5:1)", "defect": "one H in an oxygen vacancy", "series": "Single H atoms in oxygen vacancies in amorphous In–Ti oxide (In:Ti = 5:1), from site to site", "method": "Plane-wave PAW DFT in our DFT code, at the one k-point (¼, ¼, ¼) and at the film's own fixed lattice. r²SCAN found the structures, with the middle of a smooth cutoff at 330 eV in the searches and then at 540 eV. HSE06, DD-PBE0 and HISS are single points at those structures, at 510 eV. DD-PBE0 has 1/ε∞ = 0.24 of exact exchange, by the film's calculated ε∞, and HISS is a double range-separated hybrid. An even number of electrons was relaxed without spin, and then tested for a lower magnetic state in r²SCAN, but in the hybrids' single points only at saddles with a narrow gap, and where Ti has about a fifth or more of r²SCAN's highest filled level. \"HSE06, relaxed\" is no single point, but has each structure converged again in HSE06. At each charge DFT relaxed starting structures about the site, and for a full shell that stayed there a learned potential proposed more. The lowest form at the site was taken, which needn't be the lowest in the cell. Where hops were searched, it then settled, step by step, into any lower minimum that it reaches with its electrons kept, either over less than 0.2 eV or, if that minimum is no hop away, by a way no higher than its lowest hop. Values are for the settled form unless they say otherwise. No search was made for single electrons on one or two Ti ions, which r²SCAN may not hold. Only forms with the H on metal were searched, and a hydroxyl beside trapped electrons may lie lower, as one did by 1.1 eV in r²SCAN in a cell of amorphous SnO₂. Further electrons count as the defect's if a metal within 4.2 Å of the H has a good share of them, so their trap may be a new bond beside it. Some starts at −1 moved metals, an O or the H by 1 to 3 Å to make room for one, and how fast such a form arises is unknown. The learned potential followed up only the first round of those starts, and only where that gave a new or lower form. A hop moves an O or H by over 1.5 Å to another site, or changes what an H is bonded to. It keeps any trapped electrons at every minimum and saddle on its way, and in r²SCAN has a barrier back of at least 0.15 eV. Its barrier is r²SCAN's highest saddle over the start, with no zero-point energy or correction for images. Where it has several, those within 0.1 eV of that one were tested too, and some lower ones, as where its prefactor is large. Its rate adds the waiting time over any of them that lengthens the wait by a quarter or more in some method. An untested one may still be the slowest. A rate is along that one way, and counts no time in any minimum but the start. A hop's end may fall further. A single hop may be undone, so these aren't the activation energies of diffusion. Climbing-image nudged elastic bands (NEBs) ran towards the likeliest neighbouring minima. A saddle was sought at each hump, and any that converged was relaxed down both sides, until saddles, or NEBs with no hump, joined the two ends, or a few rounds had run. The lowest hops found are given, with each sort of end in turn. Rates are from harmonic transition-state theory with quantum modes and no thermal expansion, times Skodje and Truhlar's tunnelling factor for a parabolic barrier. A prefactor is one saddle's rate divided by exp(−barrier/kT), so it includes the zero-point energy, which the barrier leaves out. Every method's rate has r²SCAN's prefactor, in which any other mode within 15 cm⁻¹ of zero counts as 15. The modes are the whole cell's, at the lower cutoff. Structures and charges are r²SCAN's. A metal counts as bonded to O and to H within 2.65 and 2.45 Å for In and 2.55 and 2.3 Å for Ti. A bond to O is broken or made if it passes that by 0.15 Å on both sides. Coordinates are in Å from the O, the vacant site, the H or the middle of two H.", "film's_making": "The film is modelled by 6 cubic and periodic cells of 155 atoms, with no surface and no hydrogen of their own. They're fully oxidised (In at +3, Ti at +4), so no cation dopes them, and they have no carriers. A learned potential cooled each from a melt, at 30 K/ps from 1,900 to 700 K, at no pressure. Its cations began mixed at random, and cells so small can't show whether they would separate. 1 more of this film's cells was dropped for beginning to crystallise. r²SCAN relaxed the cells to zero pressure, though a cube keeps a shear stress, mostly of 1 to 2 GPa, and aged them: it put a vacancy (neutral, and +2) or a proton at each O, or a hydride beside each metal atom, relaxed, undid that and relaxed again, and kept forms that were over 0.04 eV lower with no O–O or metal–metal bond. A wider search can still find lower ones. A sputtered or ALD film isn't made so, and its structure may differ.", "known_errors": "A random sample of defects was repeated, across some tens of amorphous oxides of In or Sn with various other cations. At the same structures, 55 r²SCAN barriers differed in VASP by 0.04 eV (root mean square; 5% of their mean). Against the RPA at the same structures, 227 barriers differed by 14% of their mean in r²SCAN, 8% in HSE06, 7% in DD-PBE0 and 18% in HISS (root mean squares). On average r²SCAN's were 7% lower, and HISS's 7% higher. The following tests are of the same methods in amorphous In–Ga–Zn oxides, and not in this film. At 34 sites r²SCAN's search was repeated with twice the effort and another seed. Of their 50 lowest barriers, 37 stayed within 0.05 eV. The rest moved by a median of 24%, and three several-fold, mostly as the defect began in another form. At the full cutoff and with opposite finite differences, 12 hops' r²SCAN prefactors moved by 0.08 of a decade (root mean square; 20%), but the harmonic approximation itself wasn't tested. Converged again in cells eight times as large, in r²SCAN at the lower cutoff, 61 barriers moved by 0.10 eV (root mean square; 12% of their mean), and most where the defect rearranges the film widely. Nine more had saddles whose filled level lay over r²SCAN's conduction edge or within 0.3 eV of it, and at least four of those ionised. Even with their electrons kept at the defect, the nine fell by 25% on average (17% in HSE06 at those structures), and two by over 75%.", "lab_check": "Nothing that this method gives for defects in this film has been checked against measurements. Against six measured amorphous oxides with Sn or Mg, HSE06's gaps were on average 31% too narrow, and HISS's and DD-PBE0's 12 and 15% off (root mean squares). What follows is of the same method in oxides of In, Ga and Zn alone. We found no measured barrier or rate that is known to be this defect's, so these values are unchecked. Models of films' anneals and transistors' drift that were built on like calculations have missed their tests against measurements.", "cell": {"atoms": "In50 Ti10 O95", "side_Å": 12.55, "film's_density_g/cm³": 6.37}, "site": "cell 3, site 111 (In3Ti), an O that was chosen at random, apart from its cell's others", "charges": [{"charge": "+1", "start": {"vacant_O_site_in_the_perfect_film": {"its_metals_(and_how_many_O_each_has)": "Ti at 2.03 Å (5 O), In at 2.18 Å (6 O), In at 2.22 Å (6 O), In at 2.33 Å (6 O)", "Bader_charge_e": -1.3, "electron's_potential_energy_over_the_mean_at_O_eV": 0.08}, "hydrogen_is": "H on metal", "hydrogen": [{"nearest_O_Å": 2.649, "its_metals": "In at 1.86 Å (5 O)", "Bader_charge_e": -0.49}]}, "search": "36 relaxations at neighbouring places, 28 NEBs and 35 saddles", "ionising": "It can give electrons to the conduction band, as it becomes a hydroxyl. In r²SCAN the lowest such way found has its top 1.42 eV over the start. That is only an upper bound, and has no rate, since the band lies well over its true edge at this k-point.", "hops": [{"hop": "from H on metal to a hydroxyl", "saddles_on_the_way": 1, "H_moves_Å": [3.12], "film's_change": {"furthest_move": "O by 1.73 Å", "move_over_0.5_Å": "2 O and 1 Ti", "bonds_broken": "3 In–O", "bonds_made": "1 In–O and 1 Ti–O"}, "saddle": {"its_unstable_mode_moves_most": "H", "hydrogen": [{"nearest_O_Å": 1.385, "next_O_Å": 2.22, "between_those_O_Å": 3.03, "nearest_O's_metals": "Ti at 1.83 Å (6 O), In at 2.20 Å (6 O)", "its_metals": "In at 1.91 Å (4 O), Ti at 2.17 Å (4 O)", "Bader_charge_e": -0.02}], "atoms_within_3.5_Å_of_the_moving_H_xyz": "H 0.00 0.00 0.00; O 0.45 -0.71 -1.10; In 1.25 0.49 1.36; Ti -1.49 0.75 1.38; O -1.95 0.99 -0.39; O -0.64 -0.51 2.60; O 1.80 -1.58 1.40; In 1.71 0.83 -2.03; Ti 0.03 -2.47 -1.38; O 2.79 0.68 -0.15; O 0.56 2.56 -1.47; O -1.87 -2.04 -1.26; Ti -1.20 2.26 -1.65; O -0.67 2.20 2.09; O -1.16 0.88 -2.87; In -0.01 -2.61 2.15; In -2.69 -0.32 -2.12", "imaginary_wavenumber_cm⁻¹": 1258}, "end": {"hydrogen_is": "a hydroxyl", "hydrogen": [{"nearest_O_Å": 0.981, "next_O_Å": 1.81, "between_those_O_Å": 2.78, "nearest_O's_metals": "Ti at 2.00 Å (6 O), In at 2.20 Å (6 O)", "Bader_charge_e": 0.61}], "trapped_electrons": {"of_the_highest_filled_level": "In with 3 O has 24% (and gains 0.74 e), Ti with 4 O has 17% (and gains 0.17 e)", "closest_of_those_metals": "In–Ti at 2.75 Å, against 3.07 in the perfect film"}}, "end_over_the_start_eV": {"r²SCAN": 0.14, "HSE06": -0.01, "DD-PBE0": 0.01, "HISS": -0.01, "HSE06, relaxed": -0.02}, "barrier_eV": {"r²SCAN": 1.03, "HSE06": 0.93, "DD-PBE0": 0.94, "HISS": 0.93, "HSE06, relaxed": 0.95}, "barrier's_range_across_methods": {"eV": 0.11, "percent_of_their_mean": 11}, "zero-point_change_eV": 0.01, "rates": {"100 °C": {"prefactor_THz": 0.96, "log10_of_the_rate_per_second": {"r²SCAN": -2.0, "HSE06": -0.5, "DD-PBE0": -0.8, "HISS": -0.6, "HSE06, relaxed": -0.8}, "range_in_decades": 1.4, "H's_rate_over_D's": 2.9}, "250 °C": {"prefactor_THz": 0.45, "log10_of_the_rate_per_second": {"r²SCAN": 1.7, "HSE06": 2.7, "DD-PBE0": 2.6, "HISS": 2.6, "HSE06, relaxed": 2.5}, "range_in_decades": 1.0, "H's_rate_over_D's": 1.8}, "400 °C": {"prefactor_THz": 0.35, "log10_of_the_rate_per_second": {"r²SCAN": 3.8, "HSE06": 4.6, "DD-PBE0": 4.5, "HISS": 4.5, "HSE06, relaxed": 4.5}, "range_in_decades": 0.8, "H's_rate_over_D's": 1.6}}, "notes": ["At the end, in r²SCAN, the highest filled level lies over the conduction edge or within 0.3 eV of it, so in a larger cell the band may take its electrons."]}, {"hop": "from H on metal to a hydroxyl", "saddles_on_the_way": 1, "H_moves_Å": [2.12], "film's_change": {"furthest_move": "O by 0.21 Å", "bonds_broken": "1 In–O"}, "saddle": {"its_unstable_mode_moves_most": "H", "hydrogen": [{"nearest_O_Å": 1.37, "next_O_Å": 2.6, "between_those_O_Å": 2.62, "nearest_O's_metals": "Ti at 1.86 Å (5 O), In at 2.18 Å (6 O), In at 2.31 Å (6 O)", "its_metals": "In at 1.94 Å (4 O)", "Bader_charge_e": 0.1}], "atoms_within_3.5_Å_of_the_moving_H_xyz": "H 0.00 0.00 0.00; O 0.00 0.32 -1.33; In 0.51 -1.39 1.24; Ti -1.83 0.11 -1.64; O -2.11 1.50 -0.31; O 2.22 -1.43 -0.25; O 2.02 1.73 -0.19; In 1.12 -1.40 -2.08; O -2.59 -1.14 -0.36; O -0.14 -2.84 -1.02; In 0.94 2.34 -1.95; Ti -2.68 -1.27 1.47; In -1.94 2.08 1.71", "imaginary_wavenumber_cm⁻¹": 1288}, "end": {"hydrogen_is": "a hydroxyl", "hydrogen": [{"nearest_O_Å": 0.979, "next_O_Å": 2.04, "between_those_O_Å": 2.61, "nearest_O's_metals": "Ti at 1.95 Å (5 O), In at 2.21 Å (6 O), In at 2.36 Å (6 O)", "Bader_charge_e": 0.59}], "trapped_electrons": {"of_the_highest_filled_level": "In with 4 O has 27% (and gains 0.90 e), Ti with 4 O has 5% (and gains 0.07 e)", "closest_of_those_metals": "In–Ti at 3.10 Å, against 3.07 in the perfect film"}}, "end_over_the_start_eV": {"r²SCAN": 0.59, "HSE06": 0.53, "DD-PBE0": 0.54, "HISS": 0.73, "HSE06, relaxed": 0.51}, "barrier_eV": {"r²SCAN": 1.21, "HSE06": 1.25, "DD-PBE0": 1.25, "HISS": 1.47, "HSE06, relaxed": 1.22}, "barrier's_range_across_methods": {"eV": 0.26, "percent_of_their_mean": 20}, "zero-point_change_eV": -0.05, "rates": {"100 °C": {"prefactor_THz": 230.0, "log10_of_the_rate_per_second": {"r²SCAN": -2.0, "HSE06": -2.5, "DD-PBE0": -2.5, "HISS": -5.5, "HSE06, relaxed": -2.2}, "range_in_decades": 3.5, "H's_rate_over_D's": 3.3}, "250 °C": {"prefactor_THz": 83.0, "log10_of_the_rate_per_second": {"r²SCAN": 2.3, "HSE06": 1.9, "DD-PBE0": 1.9, "HISS": -0.2, "HSE06, relaxed": 2.1}, "range_in_decades": 2.5, "H's_rate_over_D's": 2.0}, "400 °C": {"prefactor_THz": 59.0, "log10_of_the_rate_per_second": {"r²SCAN": 4.7, "HSE06": 4.4, "DD-PBE0": 4.4, "HISS": 2.8, "HSE06, relaxed": 4.6}, "range_in_decades": 1.9, "H's_rate_over_D's": 1.7}}}, {"hop": "from H on metal to a hydroxyl", "saddles_on_the_way": 1, "H_moves_Å": [2.85], "film's_change": {"furthest_move": "O by 1.73 Å", "move_over_0.5_Å": "3 O and 1 Ti", "bonds_broken": "3 In–O", "bonds_made": "1 In–O and 1 Ti–O"}, "saddle": {"its_unstable_mode_moves_most": "H", "hydrogen": [{"nearest_O_Å": 1.304, "next_O_Å": 2.14, "between_those_O_Å": 2.93, "nearest_O's_metals": "Ti at 1.93 Å (4 O), Ti at 1.99 Å (5 O), In at 2.47 Å (6 O)", "its_metals": "Ti at 1.86 Å (4 O), In at 2.00 Å (4 O)", "Bader_charge_e": 0.08}], "atoms_within_3.5_Å_of_the_moving_H_xyz": "H 0.00 0.00 0.00; O -1.20 0.30 -0.41; Ti -1.05 0.20 1.52; In 1.68 -0.10 1.08; O 1.05 -1.35 -1.29; Ti -0.69 1.67 -1.76; O 1.06 1.95 -1.59; O -0.33 1.71 2.18; O -0.22 -1.10 2.57; O -0.68 0.28 -2.96; In 2.23 0.23 -2.19; O -2.67 -0.82 1.62; O -1.30 2.93 -0.38; O -1.36 -2.65 -1.40; In -2.19 -0.95 -2.29; O 3.31 0.08 -0.32; O 2.26 -2.15 1.27; Ti 0.58 -3.03 -1.51", "imaginary_wavenumber_cm⁻¹": 1208}, "end": {"hydrogen_is": "a hydroxyl", "hydrogen": [{"nearest_O_Å": 1.024, "next_O_Å": 1.55, "between_those_O_Å": 2.57, "nearest_O's_metals": "Ti at 1.97 Å (4 O), Ti at 2.05 Å (5 O), In at 2.61 Å (6 O)", "Bader_charge_e": 0.63}], "trapped_electrons": {"of_the_highest_filled_level": "In with 3 O has 25% (and gains 0.75 e), Ti with 4 O has 21% (and gains 0.20 e)", "closest_of_those_metals": "In–Ti at 2.73 Å, against 3.07 in the perfect film"}}, "end_over_the_start_eV": {"r²SCAN": 0.41, "HSE06": 0.22, "DD-PBE0": 0.25, "HISS": 0.23, "HSE06, relaxed": 0.24}, "barrier_eV": {"r²SCAN": 1.25, "HSE06": 1.12, "DD-PBE0": 1.13, "HISS": 1.16, "HSE06, relaxed": 1.14}, "barrier's_range_across_methods": {"eV": 0.13, "percent_of_their_mean": 11}, "zero-point_change_eV": 0.01, "rates": {"100 °C": {"prefactor_THz": 1.2, "log10_of_the_rate_per_second": {"r²SCAN": -4.7, "HSE06": -3.0, "DD-PBE0": -3.2, "HISS": -3.5, "HSE06, relaxed": -3.3}, "range_in_decades": 1.7, "H's_rate_over_D's": 2.5}, "250 °C": {"prefactor_THz": 0.68, "log10_of_the_rate_per_second": {"r²SCAN": -0.2, "HSE06": 1.1, "DD-PBE0": 0.9, "HISS": 0.7, "HSE06, relaxed": 0.9}, "range_in_decades": 1.2, "H's_rate_over_D's": 1.7}, "400 °C": {"prefactor_THz": 0.56, "log10_of_the_rate_per_second": {"r²SCAN": 2.4, "HSE06": 3.4, "DD-PBE0": 3.3, "HISS": 3.1, "HSE06, relaxed": 3.2}, "range_in_decades": 1.0, "H's_rate_over_D's": 1.5}}, "notes": ["At the end, in r²SCAN, the highest filled level lies over the conduction edge or within 0.3 eV of it, so in a larger cell the band may take its electrons."]}]}], "note_on_the_runs": "A run of rough relaxations has up to four, with the time of all and the steps of the longest.", "run_times": ["rough r²SCAN relaxations of a search, in our DFT code, 9 runs (155 atoms): 364 to 2,238 s each on 4 vCPUs (AMD EPYC, Intel Xeon).", "rough r²SCAN bands, with their saddles and descents, in our DFT code, 28 runs (155 atoms): 438 to 3,857 s each on 4 vCPUs (AMD EPYC, Intel Xeon).", "r²SCAN saddle search and single point, in our DFT code, 4 runs (155 atoms): 407 to 561 s each on 8 vCPUs (Intel Xeon).", "single points in HSE06, DD-PBE0, HISS, with the search for lower states, in our DFT code, 4 runs (155 atoms): 43 to 94 s each on one H100.", "HSE06 saddle search and single point, in our DFT code (155 atoms): 31 s on one H100.", "r²SCAN relaxation and single point, in our DFT code, 3 runs (155 atoms): 385 to 640 s each on 8 vCPUs (AMD EPYC, Intel Xeon).", "HSE06 relaxation and single point, in our DFT code, 3 runs (155 atoms): 573 to 934 s each on 16 vCPUs (AMD EPYC, Intel Xeon).", "the whole cell's rough r²SCAN force constants, by finite differences, in our DFT code, 4 runs (155 atoms): 4,154 to 7,827 s each on 16 vCPUs (AMD EPYC, Intel Xeon).", "single points in HSE06, DD-PBE0, HISS, with the search for lower states, in our DFT code (155 atoms): 1,178 s on 16 vCPUs (AMD EPYC).", "HSE06 saddle search and single point, in our DFT code, 2 runs (155 atoms): 985 to 1,990 s each on 16 vCPUs (AMD EPYC, Intel Xeon).", "single points in HSE06, DD-PBE0, HISS, with the search for lower states, in our DFT code (155 atoms): 2,974 s on 32 vCPUs (AMD EPYC)."]}